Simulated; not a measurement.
{"property": "binding of a point defect to a dislocation", "host": "Al", "host_structure": "fcc", "dislocation": "1/2⟨110⟩ edge dislocation", "burgers_vector": "1/2⟨110⟩, 2.84 Å long", "line": "⟨112⟩", "glide_plane": "{111}", "defect": "Ni in place of Al", "series": ["Substitutes for Al, and its vacancy, at the 1/2⟨110⟩ edge dislocation in Al, by defect", "Ni in place of Al at the dislocations of Al, by dislocation", "Substitutional Ni at the 1/2⟨110⟩ edge dislocation in fcc elements, by host"], "definition": "The defect's energy in the perfect crystal less that at its best place found at the core, each over the same cell without it, so that a positive value means attraction. The defect is defined by the atoms added and removed, and may take any shape.", "cell": "A periodic cell of 744 atoms, 9.8 Å long along the line, has two straight dislocations of opposite sign. Each lies 25 Å from the nearest other, and the cell was strained to cancel its mean normal stresses across the line, which leaves shear stresses of up to 0.4 GPa. Like dislocations repeat every 44 Å on a glide plane, which makes a split or spread core narrower than a lone one. One dislocation takes the defect.", "method": "Plane-wave PAW DFT in our DFT code, at 0 K, with no vibrations or spin–orbit coupling. Every run has a cutoff of 330 eV (the middle of its fade, and below the program's default for many elements) and Gaussian smearing of 0.25 eV. PBEsol relaxed the structures, at its own lattice. The values in r²SCAN and RPBE are single points on those, scaled to each one's own volume. Each supercell's energy follows our DFT code's search for lower electronic states, magnetic ones included. The reference is a perfect supercell of 288 atoms with the same length along the line. Forces are under 0.02 eV/Å, with the atoms over 11 Å across the line from the defect held, on a 1×1×2 k-mesh that is shifted by a quarter step. Half-shifted meshes of 2×2×7 and 3×3×7 in the two cells, run from the same moments with no new search, change PBEsol's binding by -0.04 eV, which is added to each method's value. They also decide between places within 0.08 eV.", "search": "At the core the learned potential PET-OMat made 45 relaxations, from unlike sites and from random leaps. DFT relaxed 5 structures: the lowest of those and some sites picked for their strain or bonding. The perfect crystal was searched likewise, with 1 in DFT.", "known_errors": "This kind of calculation narrowly missed its check against measurements. r²SCAN gave 9 of 13 bindings within a factor of 1.5 (median error 18%), while H in Al, N in Fe, O in Ta and Ag in Al were 36 to 70% too weak. Differences between like cases had 13 of 16 signs right, but a median error of 53%, where 50% was allowed. That covers only the hosts Al, Fe, Ni, Cu, Ag, Ta and W. In a test with embedded-atom potentials, this cell bound a vacancy 16% more strongly in Al and 26% more strongly in Cu than a cell over twice as wide. In 5 DFT repeats, a line at least half as long again changed the binding by 0.015 eV (3%) on average. In 11 random cases, a search twice as wide and from another seed changed none by over 0.03 eV (3%). On nine bindings in Al, Cu, Mo and W, eight of them in smaller cells, r²SCAN in VASP differed by 0.012 eV (2%) on average, and by at most 0.035 eV (9%). On 27 in Al, Nb and Ta it differed by 0.029 eV (4%) on average, and most for Fe, whose moments differed too: by 0.12 eV (14%) in Ta, and by 0.23 eV in Nb, where our DFT code found no binding. In 58 tests of r²SCAN, PBEsol and RPBE on small cells, these settings gave forces within 0.5% of those at 600 eV with the default cores.", "binding_energy_eV": {"PBEsol": 0.35, "r²SCAN": 0.36, "RPBE": 0.3}, "agreement": "All find attraction. They span 0.06 eV, or 18% of their mean size.", "by_place": {"about": "PBEsol's binding at each unlike place that it relaxed, on the relaxations' mesh, plus the finer meshes' change of the best place's binding. So the other rows can be 0.1 eV off.", "columns": ["x from the core's middle (Å)", "y", "the clean site's volume (% over the crystal's)", "nearest atoms", "binding (eV)"], "rows": [[-3.5, -1.2, -2.0, "11 Al at 2.54–3.00 Å", 0.35], [4.6, -1.2, -1.9, "11 Al at 2.57–2.85 Å", 0.33], [3.3, -3.5, -2.4, "12 Al at 2.63–2.97 Å", 0.13], [3.4, -12.7, 0.0, "12 Al at 2.73–2.78 Å", 0.01, "between the dislocations"], [-3.1, 1.4, 8.0, "10 Al at 2.50–3.03 Å", -0.18]]}, "structures_in_PBEsol": {"about": "Of the main states. Atoms are given in Å from the guest, with z along the line, and at the core y normal to {111}. The crystal's nearest neighbours are 2.84 Å apart. A Löwdin charge depends on its basis, and suits only a comparison of the two places.", "clean_core": {"atoms_unlike_the_crystal's_by_common_neighbour_analysis_in_4.92_ang_of_line": {"hcp": 7, "other": 8}}, "at_the_core": {"ang_from_the_core's_middle": 3.7, "side": "the extra half-plane's (compressed)", "clean_site's_Voronoi_volume_percent_over_the_crystal's": -2.0, "nearest_atoms": "11 Al at 2.54–3.00 Å", "ang_off_its_site": 0.25, "host_atoms_that_moved_over_0.3_bonds": 0, "Lowdin_charge_e": 0.6, "moment_added_to_the_cell_muB": 0.0, "atoms": ["Ni 0.00 0.00 0.00", "Al -2.51 0.38 0.01", "Al 1.33 0.24 2.18", "Al -1.38 -2.03 -0.81", "Al 2.57 0.27 -0.22", "Al 1.30 -2.10 -0.85", "Al -0.03 -2.11 1.58", "Al -0.54 2.42 0.97", "Al -1.19 0.29 -2.37", "Al -1.29 0.19 2.40", "Al 0.91 2.43 -1.33", "Al 1.39 0.14 -2.65", "Al -2.17 2.71 -1.52", "Al 2.70 -2.19 1.59", "Al -2.79 -2.04 1.66", "Al 2.64 2.60 1.19", "Al -0.03 -2.15 -3.33"]}, "in_the_perfect_crystal": {"nearest_atoms": "12 Al at 2.75–2.76 Å", "ang_off_its_site": 0.01, "host_atoms_that_moved_over_0.3_bonds": 0, "Lowdin_charge_e": 0.61, "moment_added_to_the_cell_muB": 0.0, "atoms": ["Ni 0.00 0.00 0.00", "Al 2.75 0.00 0.00", "Al 0.00 -2.24 1.59", "Al 1.37 -2.25 -0.80", "Al -2.75 0.01 0.00", "Al -1.38 -2.24 -0.80", "Al 0.00 2.25 -1.59", "Al 1.37 2.26 0.80", "Al 1.37 0.01 2.39", "Al 1.37 0.00 -2.40", "Al -1.38 0.00 -2.39", "Al -1.38 0.01 2.40", "Al -1.38 2.26 0.80", "Al 2.84 -2.32 1.64", "Al -2.85 -2.32 1.64", "Al 2.84 2.33 -1.64", "Al -2.85 2.33 -1.64", "Al 0.00 -2.31 -3.30", "Al 0.00 2.32 3.30"]}}, "run_times": ["PBEsol relaxation of the host alone in the dipole's cell, with a search for lower electronic states, in our DFT code (744 atoms): 41 s on one H100.", "a search of a defect's sites and shapes, with the learned potential PET-OMat, 2 runs (288 to 744 atoms): 53 to 97 s each on 16 vCPUs (AMD EPYC).", "PBEsol relaxation of the defect in the dipole's cell, with a search for lower electronic states, in our DFT code, 5 runs (744 atoms): 50 to 60 s each on one H100.", "PBEsol single point of the host alone in the dipole's cell, on a finer mesh, in our DFT code (744 atoms): 31 s on one H100.", "PBEsol single point of the defect in the dipole's cell, on a finer mesh, in our DFT code, 2 runs (744 atoms): 36 to 37 s each on one H100.", "r²SCAN single point of the defect in the dipole's cell, with a search for lower electronic states, in our DFT code (744 atoms): 64 s on one H100.", "r²SCAN single point of the host alone in the dipole's cell, with a search for lower electronic states, in our DFT code (744 atoms): 47 s on one H100.", "RPBE single point of the defect in the dipole's cell, with a search for lower electronic states, in our DFT code (744 atoms): 43 s on one H100.", "RPBE single point of the host alone in the dipole's cell, with a search for lower electronic states, in our DFT code (744 atoms): 30 s on one H200.", "PBEsol relaxation of the host alone in the perfect supercell, with a search for lower electronic states, in our DFT code (288 atoms): 209 s on 8 vCPUs (AMD EPYC).", "PBEsol relaxation of the defect in the perfect supercell, with a search for lower electronic states, in our DFT code (288 atoms): 992 s on 8 vCPUs (Intel Xeon).", "PBEsol single point of the host alone in the perfect supercell, on a finer mesh, in our DFT code (288 atoms): 161 s on 32 vCPUs (AMD EPYC).", "PBEsol single point of the defect in the perfect supercell, on a finer mesh, in our DFT code (288 atoms): 156 s on 32 vCPUs (AMD EPYC).", "r²SCAN single point of the defect in the perfect supercell, with a search for lower electronic states, in our DFT code (288 atoms): 2,335 s on 8 vCPUs (Intel Xeon).", "r²SCAN single point of the host alone in the perfect supercell, with a search for lower electronic states, in our DFT code (288 atoms): 309 s on 8 vCPUs (AMD EPYC).", "RPBE single point of the defect in the perfect supercell, with a search for lower electronic states, in our DFT code (288 atoms): 1,397 s on 8 vCPUs (Intel Xeon).", "RPBE single point of the host alone in the perfect supercell, with a search for lower electronic states, in our DFT code (288 atoms): 231 s on 8 vCPUs (AMD EPYC)."]}